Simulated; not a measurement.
{"property": "how strain changes a point defect's energies", "host": "SiGe ordered as zinc blende", "formula": "SiGe", "defect": "Rh on a site of Si", "symbol": "Rh_Si", "method": "Plane-wave PAW DFT, in a supercell of 256 sites with one k-point away from Γ, Gaussian smearing of 0.01 eV and no symmetry, at 0 K and without vibrations, dispersion or spin–orbit coupling. Each charge starts from its own lowest site, structure and spin, which a search of many sites, rebonded shapes and random moves had found in r²SCAN and HSE06, without strain. Other low shapes or spins were tried again here, and any that came lower was taken. HSE06 relaxed the atoms to 0.005 eV/Å without strain, and to 0.01 at each strain of the series. DD-r²SCAN and r²SCAN each moved the atoms again, without strain. Each method has its own lattice and elastic constants, and its cutoff's middle is 390 eV in HSE06, 450 eV in DD-r²SCAN and 450 eV in r²SCAN. DD-r²SCAN is a dielectric-dependent global hybrid on r²SCAN, whose 7.7% of exact exchange is the inverse of r²SCAN's optical permittivity. G₀W₀ gives only the slope of the host's gap, on r²SCAN's orbitals and lattice and among 6×6×6 k-points. Each relaxed cell was searched for lower electronic states, with an open shell's net spin held. A strained one starts from the unstrained structure and magnetic order, so another form may come lower under strain. Dipoles come from the stress less the perfect supercell's, averaged over the defect's own symmetry. Charged formation energies have Kumagai and Oba's correction, with r²SCAN's static permittivity and its slope in the strain. Their dipoles take the band edge's own slope, in place of the program's estimated offset.", "known_error": "Against measurements, and as a share of their mean size, HSE06 missed the volumes of 12 dopants in Si, Ge, GaAs and diamond by 20% on average, the pressure shifts of 16 levels in Si, Ge, GaAs and InP by 19%, and the traceless dipoles of 6 defects in Si and diamond by 26%, with every clear sign right. Most of those levels' shifts are largely the band's own. No other host was checked, and so no oxide or nitride.", "definitions": "Strain and stress are positive in tension. The conventional cell's a lies along x and its b in the plane of x and y, and tensors are listed as xx, yy, zz, yz, xz and xy. The elastic dipole is minus the formation energy's slope in the strain, with the atoms' chemical potentials fixed. The relaxation volume is that energy's slope in the pressure, where 1 Å³ is 6.24 meV/GPa. It's the crystal's change of volume at a fixed number of sites. An atom's listed neighbours are only its nearest, and may leave out bonds that are over about a tenth longer. A charged defect's values depend on where its electrons go, and have the Fermi level tied to the valence band's top unless they name the conduction band. Where a strain splits either edge, dipoles and slopes take its mean, while the series takes the highest valence state and the lowest conduction one. Under biaxial strain the crystal is a film on the named plane with a free face, and under uniaxial stress a bar along the named direction with free sides, both by linear elasticity. Slopes are for the printed orientation under each equivalent plane or direction. The series takes at each sign the one that lowers the energy most, as if the defect could turn. Each charge is oriented and turned by itself, so the difference of two charges' printed slopes needn't be a level's.", "notes": ["At the charge 0: The search met a lower arrangement of the same atoms, as another defect or with the host rebuilt, so this one is only metastable.", "At the charge -1: The search met a lower arrangement of the same atoms, as another defect or with the host rebuilt, so this one is only metastable.", "At the charge -1: Another spin lay close in the search, so the spin is uncertain."], "host_crystal": {"space_group": "F-43m", "a_b_c_Å": {"HSE06": [5.551, 5.551, 5.551], "DD-r²SCAN": [5.539, 5.539, 5.539], "r²SCAN": [5.547, 5.547, 5.547]}, "volume_per_atom_Å3": {"HSE06": 21.38, "DD-r²SCAN": 21.24, "r²SCAN": 21.33}, "bulk_modulus_GPa": {"HSE06": 85, "DD-r²SCAN": 87, "r²SCAN": 84}, "elastic_constants_in_HSE06_GPa": {"C11": 150, "C12": 53, "C44": 76}, "band_gap_eV": {"HSE06": 1.1, "DD-r²SCAN": 1.08, "r²SCAN": 0.77}, "gap_under_pressure_meV_per_GPa": {"HSE06": -17.6, "DD-r²SCAN": -16.5, "r²SCAN": -17.5, "G₀W₀": -11.4}, "dipole_to_add_per_unit_charge_for_the_conduction_band_in_HSE06_eV": [-1.5, -1.5, -1.5, 0.0, 0.0, 0.0]}, "states": [{"charge": 1, "net_spin_μB": 0, "structure_in_HSE06": {"point_group_within_0.04_Å": "-43m", "in_words": "One Rh has 4 Ge at 2.39 Å, and lies on a site of Si, which in the perfect crystal has 4 neighbours at a mean 2.40 Å.", "nearest_atoms_Å": ["Rh 0.00 0.00 0.00", "Ge 1.38 -1.38 -1.38", "Ge -1.38 1.38 -1.38", "Ge -1.38 -1.38 1.38", "Ge 1.38 1.38 1.38"]}, "Bader_charges_and_volumes_in_HSE06": "Rh -0.58 e and 24.3 Å³; the perfect host's Ge -0.29 e and 23.2 Å³; the perfect host's Si +0.29 e and 19.6 Å³", "elastic_dipole_eV": {"HSE06": [-0.6, -0.6, -0.6, 0.0, 0.0, 0.0], "DD-r²SCAN": [-0.5, -0.5, -0.5, 0.0, 0.0, 0.0], "r²SCAN": [-0.4, -0.4, -0.4, 0.0, 0.0, 0.0]}, "relaxation_volume_Å3": {"HSE06": -1.2, "DD-r²SCAN": -0.9, "r²SCAN": -0.7}, "relaxation_volume_with_the_Fermi_level_at_the_conduction_band_Å3": {"HSE06": -4.0, "DD-r²SCAN": -3.6, "r²SCAN": -3.5}, "slopes_of_the_formation_energy": {"meV_per_%_of_biaxial_strain": {"(0 0 1), (0 1 0), (1 0 0)": {"HSE06": 8, "DD-r²SCAN": 7, "r²SCAN": 5}}, "meV_per_%_of_strain_under_uniaxial_stress": {"[1 1 0], [1 -1 0], [1 0 -1], [0 1 1], [0 1 -1], [1 0 1]": {"HSE06": 4, "DD-r²SCAN": 3, "r²SCAN": 2}}}}, {"charge": 0, "net_spin_μB": 1, "structure_in_HSE06": {"point_group_within_0.04_Å": "mm2", "in_words": "One Rh has 4 Ge at 2.38 Å, and lies on a site of Si, which in the perfect crystal has 4 neighbours at a mean 2.40 Å. The largest moments, in μB, are 0.28 on Rh, 0.12 on Ge and 0.12 on Ge.", "nearest_atoms_Å": ["Rh 0.00 0.00 0.00", "Ge 1.32 -1.47 -1.32", "Ge -1.46 1.19 -1.46", "Ge -1.32 -1.47 1.32", "Ge 1.46 1.19 1.46"]}, "Bader_charges_and_volumes_in_HSE06": "Rh -0.58 e and 24.1 Å³", "elastic_dipole_eV": {"HSE06": [0.4, -3.1, 0.4, 0.0, 4.5, 0.0], "DD-r²SCAN": [0.6, -2.9, 0.6, 0.0, 4.4, 0.0], "r²SCAN": [0.6, -2.8, 0.6, 0.0, 4.3, 0.0]}, "relaxation_volume_Å3": {"HSE06": -1.5, "DD-r²SCAN": -1.1, "r²SCAN": -1.0}, "slopes_of_the_formation_energy": {"meV_per_%_of_biaxial_strain": {"(0 0 1), (1 0 0)": {"HSE06": 30, "DD-r²SCAN": 28, "r²SCAN": 26}, "(0 1 0)": {"HSE06": -30, "DD-r²SCAN": -32, "r²SCAN": -32}}, "meV_per_%_of_strain_under_uniaxial_stress": {"[1 1 0], [1 -1 0], [0 1 1], [0 1 -1]": {"HSE06": 14, "DD-r²SCAN": 13, "r²SCAN": 12}, "[1 0 -1]": {"HSE06": 32, "DD-r²SCAN": 30, "r²SCAN": 29}, "[1 0 1]": {"HSE06": -61, "DD-r²SCAN": -61, "r²SCAN": -60}}}}, {"charge": -1, "net_spin_μB": 0, "structure_in_HSE06": {"point_group_within_0.04_Å": "mm2", "in_words": "One Rh has 4 Ge at 2.35 to 2.37 Å, and lies 0.31 Å from a site of Si, which in the perfect crystal has 4 neighbours at a mean 2.40 Å.", "nearest_atoms_Å": ["Rh 0.00 0.00 0.00", "Ge 0.93 -1.52 -1.53", "Ge 0.93 1.52 1.53", "Ge -1.56 1.26 -1.26", "Ge -1.56 -1.26 1.26"]}, "Bader_charges_and_volumes_in_HSE06": "Rh -0.58 e and 23.3 Å³", "elastic_dipole_eV": {"HSE06": [-6.3, 1.0, 1.0, 8.8, 0.0, 0.0], "DD-r²SCAN": [-6.0, 1.3, 1.3, 8.7, 0.0, 0.0], "r²SCAN": [-5.7, 1.4, 1.4, 8.4, 0.0, 0.0]}, "relaxation_volume_Å3": {"HSE06": -2.7, "DD-r²SCAN": -2.1, "r²SCAN": -1.8}, "relaxation_volume_with_the_Fermi_level_at_the_conduction_band_Å3": {"HSE06": 0.1, "DD-r²SCAN": 0.6, "r²SCAN": 1.0}, "slopes_of_the_formation_energy": {"meV_per_%_of_biaxial_strain": {"(0 0 1), (0 1 0)": {"HSE06": 60, "DD-r²SCAN": 56, "r²SCAN": 53}, "(1 0 0)": {"HSE06": -64, "DD-r²SCAN": -68, "r²SCAN": -67}}, "meV_per_%_of_strain_under_uniaxial_stress": {"[1 1 0], [1 -1 0], [1 0 -1], [1 0 1]": {"HSE06": 29, "DD-r²SCAN": 27, "r²SCAN": 25}, "[0 1 1]": {"HSE06": -122, "DD-r²SCAN": -123, "r²SCAN": -120}, "[0 1 -1]": {"HSE06": 60, "DD-r²SCAN": 57, "r²SCAN": 55}}}}], "levels": [{"transition": "(+1/0)", "above_the_valence_band_eV": {"HSE06": 0.5, "DD-r²SCAN": 0.5, "r²SCAN": 0.39}, "growth_of_its_distance_from_the_valence_band_meV_per_GPa": {"HSE06": -2, "DD-r²SCAN": -1, "r²SCAN": -1}, "growth_of_its_distance_from_the_conduction_band_meV_per_GPa": {"HSE06": -16, "DD-r²SCAN": -15, "r²SCAN": -16}}, {"transition": "(0/-1)", "above_the_valence_band_eV": {"HSE06": 0.78, "DD-r²SCAN": 0.81, "r²SCAN": 0.68}, "growth_of_its_distance_from_the_valence_band_meV_per_GPa": {"HSE06": -8, "DD-r²SCAN": -6, "r²SCAN": -6}, "growth_of_its_distance_from_the_conduction_band_meV_per_GPa": {"HSE06": -10, "DD-r²SCAN": -11, "r²SCAN": -12}}], "agreement_of_the_methods": "Each of the defect's volumes and slopes has 3 methods. Of the 19 that aren't close to zero, they agree on every sign, and their range is a median 12% of the largest size. They agree on the order of the charges' volumes.", "series_in_HSE06": {"hydrostatic_pressure": {"volume_change_%": [-1.5, 0.0, 1.5], "pressure_GPa": [1.32, 0.0, -1.23], "band_gap_eV": [1.074, 1.096, 1.118], "charge_+1": {"change_in_formation_energy_meV": [-10, 0, 10], "the_same_at_the_conduction_band_meV": [-32, 0, 31], "mean_distance_from_Rh_to_its_4_nearest_Ge_Å": [2.384, 2.394, 2.403]}, "charge_0": {"change_in_formation_energy_meV": [-12, 0, 11], "mean_distance_from_Rh_to_its_4_nearest_Ge_Å": [2.372, 2.381, 2.39]}, "charge_-1": {"change_in_formation_energy_meV": [-23, 0, 20], "mean_distance_from_Rh_to_its_4_nearest_Ge_Å": [2.351, 2.359, 2.367]}, "(+1/0)_above_the_valence_band_eV": [0.503, 0.505, 0.506], "(0/-1)_above_the_valence_band_eV": [0.767, 0.778, 0.787]}, "biaxial_strain_on_(0 0 1)_unless_another_is_named": {"strain_%": [-2.0, -1.0, 0.0, 1.0, 2.0], "stress_GPa": [-3.53, -1.71, 0.0, 1.6, 3.09], "volume_change_per_unit_strain": 1.29, "band_gap_eV": [0.855, 0.977, 1.096, 0.923, 0.755], "rise_of_the_valence_top_beyond_its_mean_slope_meV": [99, 47, 0, 88, 174], "what_spin–orbit_coupling_would_add_to_that_rise_meV": [1, 0, 0, -29, -40], "charge_+1": {"change_in_formation_energy_meV": [63, 34, 0, 92, 174], "the_same_at_the_conduction_band_meV": [-178, -85, 0, -81, -168], "mean_distance_from_Rh_to_its_4_nearest_Ge_Å": [2.377, 2.385, 2.394, 2.402, 2.411]}, "charge_0": {"plane": ["(0 0 1)", "(0 0 1)", null, "(0 1 0)", "(0 1 0)"], "change_in_formation_energy_meV": [-165, -63, 0, -32, -68], "mean_distance_from_Rh_to_its_4_nearest_Ge_Å": [2.366, 2.374, 2.381, 2.389, 2.397]}, "charge_-1": {"plane": ["(0 0 1)", "(0 0 1)", null, "(1 0 0)", "(1 0 0)"], "change_in_formation_energy_meV": [-372, -159, 0, -154, -308], "mean_distance_from_Rh_to_its_4_nearest_Ge_Å": [2.346, 2.353, 2.359, 2.367, 2.374]}, "(+1/0)_above_the_valence_band_eV": [0.277, 0.407, 0.505, 0.381, 0.263], "(0/-1)_above_the_valence_band_eV": [0.572, 0.682, 0.778, 0.656, 0.539]}, "uniaxial_stress_along_[1 1 0]_unless_another_is_named": {"strain_%": [-1.0, 0.0, 1.0], "stress_GPa": [-1.62, 0.0, 1.55], "volume_change_per_unit_strain": 0.62, "band_gap_eV": [0.991, 1.096, 1.006], "rise_of_the_valence_top_beyond_its_mean_slope_meV": [71, 0, 42], "what_spin–orbit_coupling_would_add_to_that_rise_meV": [-24, 0, -8], "charge_+1": {"change_in_formation_energy_meV": [65, 0, 43], "the_same_at_the_conduction_band_meV": [-41, 0, -47], "mean_distance_from_Rh_to_its_4_nearest_Ge_Å": [2.39, 2.394, 2.398]}, "charge_0": {"direction": ["[1 0 -1]", null, "[1 0 1]"], "change_in_formation_energy_meV": [-35, 0, -61], "mean_distance_from_Rh_to_its_4_nearest_Ge_Å": [2.377, 2.381, 2.385]}, "charge_-1": {"direction": ["[0 1 -1]", null, "[0 1 1]"], "change_in_formation_energy_meV": [-135, 0, -162], "mean_distance_from_Rh_to_its_4_nearest_Ge_Å": [2.356, 2.359, 2.363]}, "(+1/0)_above_the_valence_band_eV": [0.405, 0.505, 0.401], "(0/-1)_above_the_valence_band_eV": [0.678, 0.778, 0.677]}}, "run_times": ["HSE06 relaxation and search for lower states of the perfect supercell, in the DFT code (256 atoms): 55 s on one H200.", "HSE06 relaxation and search for lower states, in the DFT code, 3 runs (256 atoms): 69 to 115 s each on one H100.", "HSE06 relaxations and searches for lower states under strain of the perfect supercell, in the DFT code, 7 runs (256 atoms): 92 to 180 s each on one H200.", "HSE06 relaxations and searches for lower states under strain, in the DFT code, 3 runs (256 atoms): 509 to 819 s each on one H100.", "HSE06 relaxations and searches for lower states under strain of the perfect supercell, in the DFT code, 2 runs (256 atoms): 103 to 205 s each on one H100.", "r²SCAN relaxation and search for lower states of the perfect supercell, in the DFT code (256 atoms): 131 s on 32 vCPUs (AMD EPYC).", "r²SCAN relaxation, in the DFT code, 2 runs (256 atoms): 182 to 414 s each on 16 vCPUs (AMD EPYC).", "HSE06 relaxation, in the DFT code, 2 runs (256 atoms): 21 to 42 s each on one H100.", "DD-r²SCAN relaxation and search for lower states of the perfect supercell, in the DFT code (256 atoms): 74 s on one H200.", "DD-r²SCAN relaxation and search for lower states, in the DFT code, 3 runs (256 atoms): 87 to 132 s each on one H100.", "r²SCAN relaxation and search for lower states, in the DFT code, 3 runs (256 atoms): 256 to 837 s each on 32 vCPUs (AMD EPYC, Intel Xeon)."]}